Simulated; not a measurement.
{"formula": "Fr2AuAsCl6", "space_group": "Fm-3m", "property": "Bader charges", "method": {"name": "r²SCAN+rVV10, with Bader's analysis of the density", "program": "our DFT code", "known_error": "In our tests on over 100 crystals, our DFT code's and VASP's mean charges of an element differed by 0.01 e in the median, and by about 0.3 e at most, in perchlorates, where our DFT code's match a calculation with all the electrons."}, "notes": ["A Bader charge is not an oxidation state: in a salt it's usually smaller, and in an alloy it also counts how the atoms share the space.", "Our own script averages the atoms' charges, and gives any maximum of the density on a bond between two like atoms of a non-metal or metalloid to those atoms.", "The values leave out spin–orbit coupling.", "The remaining notes are on the crystal's structure and ground state.", "Nearly all the compounds of Fr from which the hull is built are copies of like elements' compounds, so a missing competing phase is likelier than usual."], "caution": "The crystal's structure or ground state is in some doubt; see the notes after the results.", "structure": {"cell": {"a": 10.385}, "sites": [["Fr", "8c", 0.25, 0.25, 0.25], ["As", "4a", 0, 0, 0], ["Au", "4b", 0.5, 0.5, 0.5], ["Cl", "24e", 0.2426, 0, 0]], "relaxed_in": "r²SCAN+rVV10", "starting_structure": "a guess, made by putting other elements into a known structure and scaling its cell"}, "values": {"mean_charges_e": {"Fr": 0.89, "Au": 0.52, "As": 1.24, "Cl": -0.59}, "mean_basin_volumes_Å3": {"Fr": 39.0, "As": 14.6, "Au": 20.8, "Cl": 27.8}}, "ground_state": {"method": "r²SCAN+rVV10", "program": "our DFT code", "energy_above_hull_meV_per_atom": 91, "magnetic_order": "none"}, "notes_on_the_results": {"notes": ["The remaining notes are on the crystal's structure and ground state.", "In r²SCAN+rVV10, a gap as narrow as this crystal's is often half the real one, or less."]}, "run_times": {"this_property": ["Our DFT code, r²SCAN+rVV10 single point with Bader charges (10 atoms, 5×5×5 k-mesh): 40 s on 4 vCPUs (Intel Xeon)."]}}